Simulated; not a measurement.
{"series": "Core-level shifts of Si in crystalline InGaZnO₄, with Ga and Zn ordered in rows", "what_changes": "its site, its partner and the charge", "about": "These values are gathered from the members' own records, and the series may have further members that aren't given here. A pair of members is compared in the methods that have both. The methods disagree on it if two put it in opposite orders, each by more than any stated margin, and it's otherwise too close to tell if one is within that margin. Signs are counted likewise. A percentage is null where the mean size is within the margin. Agreement between methods doesn't show that they're right.", "quantities": [{"quantity": "its Si 2p shift, against the line of Si_Ga(+1) in the same crystal, in eV", "methods_and_checks": ["Each is a ΔSCF shift in VASP, with a whole core hole, on r²SCAN's structure in a cell of 168 sites, and is positive for a higher binding energy. A small v is a vacancy. This method missed its lab check: r²SCAN's shifts of hosts' atoms were a mean 56% off those measured for the same bonds at surfaces, at interfaces and in films, mostly too large at charged defects and too small at neutral ones, and its shifts of guests were 89% off. That of Si–H in silicon had the wrong sign, and no metal's line was checked. In our tests on a few gas molecules, the frozen core of this PAW file for Si made Si 2p shifts about 10% larger than all-electron ΔSCF's in PySCF with bonds to F or Cl, and about 20% with bonds to O."], "members": [{"member": "Al_Ga–Si_Ga(+1)", "note": "The Si has 4 O at 1.63 to 1.67 Å.", "r²SCAN": -0.03, "HSE06": -0.03, "PBEsol": -0.02}, {"member": "Li_Zn–Si_Ga(0)", "note": "The Si has 4 O at 1.64 to 1.68 Å.", "r²SCAN": -0.41, "HSE06": -0.42, "PBEsol": -0.4}, {"member": "Mg_Zn–Si_Ga(+1)", "note": "The Si has 4 O at 1.63 to 1.68 Å.", "r²SCAN": 0.0, "HSE06": -0.01, "PBEsol": 0.0}, {"member": "N_O–Si_Ga(+2)", "note": "The Si has 4 O at 1.64 to 1.82 Å and 1 N at 1.74 Å. The site of O that holds N is of kind 2 of 4, which has 2 Ga at 1.90 Å and 2 Zn at 1.99 to 2.34 Å in the perfect crystal.", "r²SCAN": 0.24, "HSE06": 0.26, "PBEsol": 0.22}, {"member": "N_O–Si_Ga(0)", "note": "The Si has 3 O at 1.66 to 1.69 Å and 1 N at 1.70 Å. The site of O that holds N is of kind 2 of 4, which has 2 Ga at 1.90 Å and 2 Zn at 1.99 to 2.34 Å in the perfect crystal.", "r²SCAN": -0.98, "HSE06": -1.0, "PBEsol": -0.89}, {"member": "Si_Ga–O_i(+1)", "note": "The Si has 5 O at 1.70 to 1.81 Å. The site of O that holds O and O is of kind 4 of 4, which has 1 Ga at 1.94 Å and 3 In at 2.21 to 2.23 Å in the perfect crystal.", "r²SCAN": 0.25, "HSE06": 0.25, "PBEsol": 0.24}, {"member": "Si_Ga–O_i(-1)", "note": "The Si has 5 O at 1.66 to 1.87 Å. The empty site of O is of kind 2 of 4, which has 2 Ga at 1.89 to 1.90 Å and 2 Zn at 1.99 to 2.34 Å in the perfect crystal.", "r²SCAN": -1.33, "HSE06": -1.38, "PBEsol": -1.26}, {"member": "Si_Ga–Si_Ga(+2)", "note": "The Si has 4 O at 1.63 to 1.66 Å.", "r²SCAN": 0.18, "HSE06": 0.18, "PBEsol": 0.19}, {"member": "Si_Ga–Zn_Ga(0)", "note": "The Si has 4 O at 1.64 to 1.68 Å.", "r²SCAN": -0.5, "HSE06": -0.51, "PBEsol": -0.48}, {"member": "Si_Ga–v_Ga(-2)", "note": "The Si has 4 O at 1.60 to 1.68 Å.", "r²SCAN": -1.23, "HSE06": -1.25, "PBEsol": -1.18}, {"member": "Si_Ga–v_In(-2)", "note": "The Si has 4 O at 1.62 to 1.68 Å. The empty site of In is of kind 2 of 2, which has 6 O at 2.15 to 2.21 Å in the perfect crystal.", "r²SCAN": -1.03, "HSE06": -1.03, "PBEsol": -0.99}, {"member": "Si_Ga–v_O(+1)", "note": "The Si has 4 O at 1.63 to 1.66 Å. The empty site of O is of kind 1 of 4, which has 2 Ga at 1.88 to 2.15 Å and 2 Zn at 1.97 Å in the perfect crystal.", "r²SCAN": -0.04, "HSE06": -0.05, "PBEsol": -0.03}, {"member": "Si_Ga–v_Zn(-1)", "note": "The Si has 4 O at 1.62 to 1.68 Å.", "r²SCAN": -0.81, "HSE06": -0.82, "PBEsol": -0.78}], "agreement": {"margin": 0.1, "all methods": {"on_each_member's_sign": {"agree": 10, "disagree": 0, "too_close_to_tell": 3}, "on_each_pair's_order": {"agree": 69, "disagree": 0, "too_close_to_tell": 9}}, "HSE06 against r²SCAN": {"on_each_member's_sign": {"agree": 10, "disagree": 0, "too_close_to_tell": 3}, "on_each_pair's_order": {"agree": 69, "disagree": 0, "too_close_to_tell": 9}, "mean_difference": -0.00923, "mean_absolute_difference_as_percent_of_the_mean_size": 2.3, "mean_absolute_difference_in_changes_between_members_as_percent_of_their_mean_size": 2.4}, "PBEsol against r²SCAN": {"on_each_member's_sign": {"agree": 10, "disagree": 0, "too_close_to_tell": 3}, "on_each_pair's_order": {"agree": 69, "disagree": 0, "too_close_to_tell": 9}, "mean_difference": 0.0238, "mean_absolute_difference_as_percent_of_the_mean_size": 5.3, "mean_absolute_difference_in_changes_between_members_as_percent_of_their_mean_size": 5.3}}}]}